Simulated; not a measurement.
{"material": "amorphous Si₆₀Al₂₆Y₈La₆ oxynitride with 6% N", "family": "silicate, aluminate and oxynitride glasses", "design": {"Al": 26, "Mg": 0, "Sr": 0, "La": 6, "Y": 8, "Sc": 0, "Ta": 0, "Ti": 0, "nitrogen": 6}, "nominal_atomic_percent": {"Si": 21.84, "Al": 9.46, "Y": 2.91, "La": 2.18, "O": 59.79, "N": 3.82}, "method": "One small cell of this glass, which a learned potential quenched from the melt. r²SCAN in the DFT code relaxed the atoms without spin, in a cell whose volume the potential had set, and HSE06 was run on the result. A gap lies between a cell's highest filled and lowest empty levels at Γ, so tail and defect states count. The formation energy is from the elements' crystals and O₂ and N₂ molecules, with no correction. The quench is many orders of magnitude faster than any real melt's, and the glass has no hydrogen or pores, so a deposited film may be denser or lighter. This composition may crystallise, unmix or lose nitrogen when it is really melted.", "check_against_measurements": "None of these values has been checked against measurements.", "atoms_in_the_cell": {"Al": 8, "La": 1, "N": 3, "O": 48, "Si": 18, "Y": 2}, "shows_crystalline_order": false, "formation_energy_ev_per_atom": -2.913, "r2scan_gap_ev": 4.681, "hse06_gap_ev": 5.719, "relaxation": {"converged": true, "steps": 8, "energy_change_ev": -0.096, "largest_force_left_ev_per_angstrom": 0.053}, "structure_from_the_learned_potential": {"cubic_cell_side_angstrom": 10.311, "positions_angstrom": {"Al": [[6.798, 1.593, 7.853], [10.089, 0.746, 7.928], [4.523, 0.296, 8.761], [6.686, 7.759, 5.19], [3.222, 4.033, 0.348], [8.399, 6.615, 0.11], [2.56, 1.201, 6.521], [5.512, 9.438, 2.71]], "La": [[7.93, 0.473, 5.108]], "N": [[1.937, 8.023, 9.12], [6.198, 3.35, 1.31], [2.18, 5.498, 10.278]], "O": [[4.386, 6.835, 9.311], [9.789, 7.0, 4.183], [3.586, 2.344, 5.726], [2.562, 10.024, 5.637], [8.79, 4.978, 10.001], [0.219, 1.177, 1.506], [4.621, 3.918, 9.523], [7.714, 8.654, 6.417], [9.787, 0.434, 3.988], [5.054, 4.518, 5.882], [2.816, 5.827, 7.588], [5.692, 1.484, 9.406], [0.044, 9.38, 7.719], [1.471, 8.671, 3.628], [2.373, 2.571, 0.557], [6.223, 2.183, 6.289], [7.855, 2.311, 3.279], [9.083, 3.134, 5.411], [2.182, 10.283, 0.48], [0.747, 1.803, 6.675], [8.39, 6.849, 1.854], [3.099, 0.897, 8.129], [6.566, 9.083, 4.081], [9.54, 3.615, 7.885], [6.621, 8.372, 9.052], [5.826, 10.198, 7.538], [5.589, 7.56, 6.639], [8.4, 1.026, 7.5], [9.473, 7.692, 9.594], [5.636, 8.149, 1.461], [2.926, 7.795, 1.254], [6.541, 6.364, 0.089], [4.327, 9.208, 9.86], [1.007, 4.435, 6.168], [7.529, 5.458, 7.667], [0.383, 6.724, 7.434], [5.424, 2.895, 3.843], [8.688, 4.734, 3.226], [3.96, 9.408, 3.408], [6.032, 0.74, 2.276], [0.241, 2.875, 3.363], [1.446, 6.187, 2.669], [3.826, 5.205, 1.789], [7.126, 6.466, 4.103], [0.433, 1.426, 9.329], [1.896, 6.656, 5.233], [2.031, 0.902, 3.38], [7.145, 3.219, 8.887]], "Si": [[2.57, 9.818, 4.056], [1.322, 1.363, 0.325], [10.29, 3.264, 6.52], [6.484, 8.691, 7.485], [1.493, 5.918, 6.591], [8.332, 4.427, 8.582], [2.738, 8.879, 0.047], [2.525, 6.222, 1.476], [9.071, 3.293, 3.781], [5.02, 2.981, 5.452], [5.554, 7.767, 10.168], [2.746, 6.521, 9.081], [5.901, 3.016, 10.028], [6.31, 2.276, 2.608], [8.598, 6.343, 3.347], [1.092, 7.162, 3.93], [0.292, 8.01, 8.494], [0.495, 1.263, 3.078]], "Y": [[5.395, 5.477, 7.677], [6.014, 5.573, 2.079]]}}, "structure_relaxed_by_dft": {"cubic_cell_side_angstrom": 10.311, "positions_angstrom": {"Al": [[6.785, 1.6, 7.83], [10.07, 0.763, 7.96], [4.507, 0.294, 8.759], [6.727, 7.749, 5.204], [3.206, 4.034, 0.327], [8.384, 6.594, 0.105], [2.566, 1.203, 6.519], [5.533, 9.423, 2.721]], "La": [[7.965, 0.462, 5.092]], "N": [[1.91, 8.024, 9.12], [6.221, 3.334, 1.299], [2.141, 5.496, 10.276]], "O": [[4.353, 6.824, 9.32], [9.787, 7.057, 4.144], [3.588, 2.331, 5.693], [2.547, 10.018, 5.651], [8.79, 4.966, 9.997], [0.226, 1.169, 1.537], [4.631, 3.935, 9.529], [7.715, 8.663, 6.438], [9.857, 0.466, 4.045], [5.059, 4.516, 5.858], [2.791, 5.832, 7.589], [5.686, 1.486, 9.392], [0.033, 9.397, 7.75], [1.493, 8.687, 3.612], [2.379, 2.565, 0.565], [6.217, 2.161, 6.258], [7.909, 2.312, 3.259], [9.093, 3.127, 5.401], [2.147, 10.286, 0.443], [0.74, 1.806, 6.698], [8.294, 6.79, 1.862], [3.101, 0.936, 8.132], [6.609, 9.044, 4.071], [9.518, 3.618, 7.882], [6.596, 8.343, 9.047], [5.791, 10.186, 7.528], [5.595, 7.552, 6.628], [8.383, 1.018, 7.504], [9.455, 7.689, 9.612], [5.622, 8.123, 1.461], [2.902, 7.806, 1.245], [6.515, 6.334, 0.063], [4.313, 9.211, 9.868], [1.002, 4.436, 6.181], [7.531, 5.485, 7.666], [0.348, 6.729, 7.445], [5.464, 2.904, 3.825], [8.764, 4.733, 3.237], [3.995, 9.388, 3.453], [6.073, 0.727, 2.313], [0.306, 2.888, 3.371], [1.459, 6.194, 2.678], [3.829, 5.233, 1.774], [7.15, 6.422, 4.145], [0.395, 1.473, 9.359], [1.866, 6.677, 5.244], [2.096, 0.906, 3.373], [7.107, 3.245, 8.844]], "Si": [[2.597, 9.821, 4.068], [1.301, 1.376, 0.338], [10.28, 3.254, 6.525], [6.468, 8.696, 7.483], [1.463, 5.925, 6.601], [8.321, 4.441, 8.577], [2.716, 8.889, 0.032], [2.519, 6.234, 1.464], [9.121, 3.281, 3.775], [5.024, 2.972, 5.427], [5.527, 7.745, 10.167], [2.712, 6.526, 9.084], [5.901, 3.014, 10.013], [6.356, 2.268, 2.607], [8.599, 6.329, 3.357], [1.097, 7.189, 3.919], [0.269, 8.014, 8.502], [0.558, 1.28, 3.102]], "Y": [[5.389, 5.479, 7.65], [6.02, 5.551, 2.062]]}}, "run_times": ["a learned potential's quench at 7 K/ps in LAMMPS, 4 melts to a run, 4 runs (399 to 401 atoms): 3,789 to 5,169 s each on 4 vCPUs (AMD EPYC).", "a learned potential's quench of 6 small cells in LAMMPS (77 atoms): 306 s on 4 vCPUs (AMD EPYC).", "r²SCAN relaxation, 6 runs (77 to 82 atoms): 21 to 100 s each on 16 vCPUs (AMD EPYC, Intel Xeon).", "r²SCAN single point, 6 runs (77 to 82 atoms): 6 to 12 s each on 16 vCPUs (AMD EPYC).", "HSE06 single point, 6 runs (77 to 82 atoms): 15 to 32 s each on 16 vCPUs (AMD EPYC, Intel Xeon)."]}